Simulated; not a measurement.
{"formula": "AgAlS2", "space_group": "Pna2_1", "property": "phonon spectrum", "method": {"name": "harmonic phonons by finite displacements in r²SCAN", "program": "The DFT code for the forces and phonopy 4.13 for the interpolation, with our own scripts for the force constants and sums", "known_error": "In our tests of r²SCAN on insulators without moments, the highest optical frequency at Γ, without any longitudinal shift, was typically 1.3% from the measured one (91 crystals) and the entropy at 298 K 1.2% (62), with nine in ten within about 6 and 4%, but one soft polar mode was 30% too low."}, "notes": ["The force constants are from frozen waves at 8 distinct wavevectors, on a superlattice that is at least 12 Å across.", "The LO–TO splitting is from Born charges and ε∞ found by perturbation theory with r²SCAN.", "The optical frequencies at Γ are without the shift of the longitudinal modes.", "The sums over the modes are given whether or not the crystal survives to each temperature, and leave out anharmonicity and thermal expansion.", "An instability between the calculated wavevectors could be missed, as could a weak one to a uniform strain.", "The Debye temperature is that of a Debye spectrum with the same mean frequency, and can lie far from the usual one, which rests on the sound waves.", "The dispersion's lines are in the reciprocal axes of the conventional cell, and run from Γ up to the wave that doubles the primitive cell. A point with * is interpolated, which is least sure for the lowest branches, and can make a real mode imaginary. At ζ = 0 the longitudinal modes have their shift for that direction.", "Wavevectors q are in the reciprocal axes of the conventional cell.", "The remaining notes are on the crystal's structure and ground state.", "r²SCAN puts Cu's and Ag's filled d levels too high, so such a compound's gap is typically 0.6 to 1.1 eV too narrow, and can close."], "values": {"has_imaginary_modes": false, "highest_frequency_cm-1": 496, "optical_frequencies_at_gamma_cm-1": [36, 39, 40, 44, 49, 57, 62, 63, 64, 90, 107, 110, 129, 138, 162, 163, 194, 197, 202, 209, 209, 213, 229, 233, 234, 236, 241, 241, 246, 288, 308, 332, 379, 412, 413, 423, 431, 433, 436, 438, 444, 447, 450, 452, 462], "highest_longitudinal_frequency_at_gamma_cm-1": 496, "frequencies_at_zone_boundary_cm-1": {"q = (0, 1/2, 0)": [32, 32, 41, 41, 46, 46, 53, 53, 66, 66, 71, 71, 109, 109, 123, 123, 130, 130, 190, 190, 195, 195, 208, 208, 215, 215, 236, 236, 242, 242, 248, 248, 291, 291, 355, 355, 415, 415, 426, 426, 434, 434, 439, 439, 451, 451, 486, 486], "q = (0, 1/2, 1/2)": [35, 35, 44, 44, 47, 47, 53, 53, 64, 64, 69, 69, 116, 116, 129, 129, 166, 166, 181, 181, 191, 191, 197, 197, 215, 215, 233, 233, 240, 240, 242, 242, 299, 299, 350, 350, 420, 420, 427, 427, 435, 435, 448, 448, 458, 458, 473, 473], "q = (0, 0, 1/2)": [35, 35, 39, 39, 41, 41, 51, 51, 57, 57, 66, 66, 110, 110, 123, 123, 158, 158, 185, 185, 197, 197, 205, 205, 210, 210, 229, 229, 236, 236, 244, 244, 305, 305, 350, 350, 423, 423, 436, 436, 436, 436, 442, 442, 453, 453, 473, 473], "q = (1/2, 0, 0)": [36, 36, 37, 37, 49, 49, 50, 50, 56, 56, 65, 65, 122, 122, 124, 124, 143, 143, 184, 184, 199, 199, 202, 202, 217, 217, 221, 221, 240, 240, 245, 245, 298, 298, 353, 353, 417, 417, 425, 425, 440, 440, 449, 449, 457, 457, 471, 471], "q = (1/2, 1/2, 0)": [39, 39, 45, 45, 49, 49, 51, 51, 64, 64, 67, 67, 116, 116, 127, 127, 165, 165, 177, 177, 192, 192, 202, 202, 212, 212, 221, 221, 246, 246, 246, 246, 294, 294, 352, 352, 418, 418, 420, 420, 438, 438, 447, 447, 459, 459, 474, 474], "q = (1/2, 0, 1/2)": [39, 39, 39, 39, 49, 49, 49, 49, 64, 64, 64, 64, 131, 131, 131, 131, 176, 176, 176, 176, 197, 197, 197, 197, 211, 211, 211, 211, 238, 238, 238, 238, 325, 325, 325, 325, 432, 432, 432, 432, 444, 444, 444, 444, 463, 463, 463, 463], "q = (1/2, 1/2, 1/2)": [41, 41, 43, 43, 49, 49, 56, 56, 64, 64, 68, 68, 131, 131, 132, 132, 171, 171, 175, 175, 199, 199, 202, 202, 208, 208, 220, 220, 234, 234, 241, 241, 318, 318, 325, 325, 431, 431, 435, 435, 436, 436, 452, 452, 456, 456, 468, 468]}, "dispersion_cm-1": {"(ζ, 0, 0)": {"ζ = 0": [0, 0, 0, 36, 39, 40, 44, 49, 57, 62, 63, 64, 91, 107, 110, 129, 138, 162, 163, 194, 197, 202, 209, 212, 217, 229, 233, 234, 236, 241, 246, 248, 288, 308, 334, 379, 412, 413, 423, 431, 434, 436, 444, 447, 450, 452, 458, 492], "ζ = 1/4*": [25, 25, 35, 38, 41, 47, 48, 52, 56, 60, 65, 65, 104, 112, 115, 132, 134, 157, 165, 194, 196, 201, 205, 214, 216, 221, 225, 231, 235, 240, 247, 248, 292, 304, 339, 371, 411, 417, 424, 429, 437, 441, 448, 449, 450, 454, 459, 487], "ζ = 1/2": [36, 36, 37, 37, 49, 49, 50, 50, 56, 56, 65, 65, 122, 122, 124, 124, 143, 143, 184, 184, 199, 199, 202, 202, 217, 217, 221, 221, 240, 240, 245, 245, 298, 298, 353, 353, 417, 417, 425, 425, 440, 440, 449, 449, 457, 457, 471, 471]}, "(0, ζ, 0)": {"ζ = 0": [0, 0, 0, 36, 39, 40, 44, 50, 57, 62, 63, 64, 90, 110, 111, 129, 138, 162, 163, 196, 197, 202, 209, 209, 213, 231, 233, 234, 236, 241, 241, 247, 288, 308, 332, 379, 413, 413, 424, 431, 433, 436, 438, 447, 450, 452, 462, 496], "ζ = 1/4*": [20, 23, 38, 40, 44, 45, 49, 54, 55, 63, 65, 67, 96, 112, 114, 126, 134, 149, 176, 191, 200, 204, 205, 209, 213, 224, 235, 236, 239, 240, 246, 247, 288, 300, 340, 370, 411, 423, 424, 425, 431, 436, 437, 444, 450, 451, 473, 494], "ζ = 1/2": [32, 32, 41, 41, 46, 46, 53, 53, 66, 66, 71, 71, 109, 109, 123, 123, 130, 130, 190, 190, 195, 195, 208, 208, 215, 215, 236, 236, 242, 242, 248, 248, 291, 291, 355, 355, 415, 415, 426, 426, 434, 434, 439, 439, 451, 451, 486, 486]}, "(0, 0, ζ)": {"ζ = 0": [0, 0, 0, 36, 39, 40, 44, 49, 57, 62, 63, 64, 90, 107, 111, 130, 138, 162, 163, 194, 197, 202, 209, 209, 213, 229, 233, 236, 241, 241, 245, 246, 288, 308, 332, 379, 412, 423, 425, 431, 433, 437, 438, 444, 447, 452, 462, 494], "ζ = 1/4*": [25, 26, 36, 37, 42, 43, 50, 55, 59, 60, 61, 63, 97, 111, 114, 131, 134, 167, 167, 197, 198, 201, 203, 209, 214, 216, 231, 233, 239, 241, 242, 246, 294, 321, 323, 371, 417, 429, 429, 430, 437, 438, 442, 443, 446, 455, 461, 488], "ζ = 1/2": [35, 35, 39, 39, 41, 41, 51, 51, 57, 57, 66, 66, 110, 110, 123, 123, 158, 158, 185, 185, 197, 197, 205, 205, 210, 210, 229, 229, 236, 236, 244, 244, 305, 305, 350, 350, 423, 423, 436, 436, 436, 436, 442, 442, 453, 453, 473, 473]}}, "density_of_states": {"bin_width_cm-1": 25, "percent_of_modes": [0, 12, 12, 0, 5, 5, 3, 7, 10, 11, 0, 2, 2, 3, 1, 0, 3, 13, 7, 2]}, "mean_frequency_cm-1": 230, "mean_frequency_by_element_cm-1": {"Ag": 69, "Al": 326, "S": 262}, "debye_temperature_of_the_mean_frequency_K": 441, "widest_gap_cm-1": 39, "branch_groups": [{"branches": 12, "range_cm-1": [0, 73], "kinetic_energy_percent": {"Ag": 86, "S": 11}}, {"branches": 20, "range_cm-1": [90, 249], "kinetic_energy_percent": {"S": 70, "Al": 22}}, {"branches": 4, "range_cm-1": [288, 379], "kinetic_energy_percent": {"S": 89, "Al": 11}}, {"branches": 12, "range_cm-1": [411, 496], "kinetic_energy_percent": {"Al": 57, "S": 43}}], "zero_point_energy_meV_per_atom": 42.7, "vibrational_free_energy_meV_per_atom": {"50 K": 42, "100 K": 37, "200 K": 19, "298 K": -9, "600 K": -134, "1000 K": -358}, "vibrational_entropy_J_per_K_mol_atoms": {"50 K": 5.2, "100 K": 11.8, "200 K": 22.9, "298 K": 31.2, "600 K": 47.4, "1000 K": 59.8}, "isochoric_heat_capacity_J_per_K_mol_atoms": {"50 K": 6.9, "100 K": 12.6, "200 K": 19.2, "298 K": 21.9, "600 K": 24.1, "1000 K": 24.6}, "isochoric_specific_heat_at_298_K_J_per_g_K": 0.44, "mean_on_site_force_constant_N_per_m": {"Ag": 45, "Al": 201, "S": 155}, "rms_displacement_along_one_axis_at_298_K_Å": {"Ag": 0.164, "Al": 0.101, "S": 0.111}, "rms_displacement_along_one_axis_at_0_K_Å": {"Ag": 0.054, "Al": 0.052, "S": 0.053}, "rms_displacement_by_axis_at_298_K_Å": {"Ag": {"a": 0.176, "b": 0.165, "c": 0.151}, "Al": {"a": 0.102, "b": 0.102, "c": 0.1}, "S": {"a": 0.117, "b": 0.109, "c": 0.108}}}, "structure": {"cell": {"a": 6.596, "b": 8.007, "c": 6.456}, "sites": [["Ag", "4a", 0.0853, 0.1262, 0], ["Al", "4a", 0.0702, 0.6255, 0.008], ["S", "4a", 0.0564, 0.6054, 0.6584], ["S", "4a", 0.1012, 0.1437, 0.6075]], "relaxed_in": "r²SCAN", "starting_structure": "a guess, made by putting other elements into another crystal's structure, and relaxing or resizing it with learned potentials"}, "ground_state": {"method": "r²SCAN", "program": "dft", "energy_above_hull_meV_per_atom": 0, "magnetic_order": "none"}, "notes_on_the_results": {"notes": ["The zone's boundary is listed only where a wave doubles the cell. The softest mode there has 79% of its kinetic energy on Ag and 16% on S. Ag moves furthest."]}, "run_times": {"this_property": ["r²SCAN single point (16 atoms, 64 k-points): 41 s on 4 vCPUs (AMD EPYC).", "r²SCAN single point, 108 runs: from 9 s (16 atoms, 64 k-points) to 35 s (32 atoms, 32 k-points) on 16 vCPUs (AMD EPYC), summing to 38 min.", "r²SCAN DFPT permittivity and Born charges with their ground state (16 atoms, 48 k-points, further k-points of its own for the field's response): 30 s on 16 vCPUs (AMD EPYC).", "phonopy, phonon spectrum and thermal properties from given force constants (16 atoms): 3 s on 4 vCPUs (AMD EPYC).", "phonopy, phonon density of states from given force constants (16 atoms): 2 s on 4 vCPUs (AMD EPYC).", "phonopy, phonon dispersion from given force constants (16 atoms): 2 s on 4 vCPUs (AMD EPYC).", "Together these used 10 vCPU-hours."]}}